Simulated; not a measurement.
{"material": "P6₃/m Ba₄Ta₂O₉(0001) on R3m Sb₂TeSe₂(0001)", "family": "junctions of semiconductors and insulators", "design": {"substrate": "Sb2TeSe2", "film": "Ba4Ta2O9", "fit": 1}, "method": "One abrupt interface between two stoichiometric slabs in vacuum, at 0 K, with the film strained to the substrate. Indices are on the axes of each space group's standard setting. Each crystal was relaxed beforehand in r²SCAN+rVV10 in VASP. The learned potential PET-MAD ranked its faces and endings, and with D3 chose the arrangement, and but for magnetic metals and some other magnets set the film's thinning and inner displacements and each slab's far face, which DFT holds as they are. r²SCAN+rVV10 in our DFT code (PAW, 480 eV, dipole correction) relaxed up to 6 Å on each side of the interface, and the same atoms of each slab alone, for up to three pairs of endings. The values are those of the pair with the highest work of separation less the cost of its two cuts, which is the potential's less what the bare slabs gain in DFT. Band edges are those of the unstrained bulk crystals in HSE06, plus any spin–orbit shift, lined up by the atoms' potentials in each slab's middle, and followed to the interface along any field there. The spin–orbit shifts of Sb₂TeSe₂ are HSE06's own, on that build. They're how far the whole zone's edges move, against the mean potential, when the coupling is turned on. The spin–orbit shifts of Ba₄Ta₂O₉ are from r²SCAN in VASP. For Ba₄Ta₂O₉, VASP's first run ended with a residual of over 0.02 in its density, so the shifts are a second's, which left the kinetic energy's density unmixed. A bare slab's levels follow its field only until a band edge reaches the Fermi level, but the dipole follows it all the way, as the joined cell's levels do.", "check_against_measurements": {"summary": "The valence offsets were compared with published measurements on 103 pairs, whatever face was measured, and the conduction offsets on 40, many of them derived from measured gaps. They were 0.91 and 0.93 eV off (root mean square). Half of the valence offsets were within 0.38 eV, but 19 missed by over 1 eV, and the worst by 3.9 eV. Sorted afterwards, those with a face that is said to be made neutral by a partly filled plane, or with a warning of a field, did no better than predicting no change, and those with a gap of over 6 eV were about 1.2 eV off. The work and the dipole are unchecked. About a fifth of the library was added after this comparison: most of its magnets, ordered alloys and semimetals, every crystal of over 24 atoms, and those with Pr, Nd or a noble gas.", "properties": {"valence offset": {"bar": "missed, with a mean error in a change of 0.92 eV, against a bar of 0.35 and 1.76 for predicting no change", "least_change_taken_as_resolved": "0.95 eV"}, "conduction offset": {"bar": "missed, with a mean error in a change of 0.70 eV, against a bar of 0.35 and 1.42 for predicting no change", "least_change_taken_as_resolved": "0.95 eV"}}}, "known_limit": "Our DFT code often warns that a k-mesh, which is shifted off Γ, lacks the crystal's symmetry. For 107 bulk crystals with that warning, the HSE06 gaps were within 0.1 eV of VASP's. Its effect on the slabs is untested.", "warnings": ["Only those faces of Ba₄Ta₂O₉ that have small cells were tried, so it may have one of lower energy.", "Nothing tests how far the two crystals would react in time, or whether this interface could be grown. Other faces, endings or oxygen contents can give very different values."], "caution": "Some of these results are doubtful; see the notes after them.", "substrate": {"formula": "Sb2TeSe2", "space_group": "R3m", "lattice_lengths_A": [4.113, 4.113, 29.757], "face": "(0001)", "cells_in_the_ending": 1, "outer_planes_before_relaxing": "Te, Sb at 1.8 Å", "on_the_relaxed_bare_face": "each element's outermost atom lies at a depth of 0.0 Å for Te, 1.8 Å for Sb and 3.6 Å for Se", "hse06_gap_eV": 0.33, "r2scan_rvv10_gap_without_spin_orbit_coupling_eV": 0.57, "spin_orbit_coupling_included": true, "bare_ionisation_energy_eV": null, "bare_electron_affinity_eV": null}, "film": {"formula": "Ba4Ta2O9", "space_group": "P6_3/m", "lattice_lengths_A": [6.069, 6.069, 16.417], "face": "(0001)", "cells_in_the_ending": 2, "outer_planes_before_relaxing": "Ba, O₆ at 1.8 Å, Ba₂ at 2.2 Å, Ta₂ at 2.6 Å", "on_the_relaxed_bare_face": "each element's outermost atom lies at a depth of 0.0 Å for Ba, 1.3 Å for O and 2.2 Å for Ta", "note": "The lattice lengths are the unstrained crystal's, and the bare levels the strained film's.", "hse06_gap_eV": 5.6, "r2scan_rvv10_gap_without_spin_orbit_coupling_eV": 4.56, "spin_orbit_coupling_included": true, "bare_ionisation_energy_eV": 4.46, "bare_electron_affinity_eV": -1.15}, "fit": "4 cells of Ba₄Ta₂O₉(0001) on 9 of Sb₂TeSe₂(0001), with [11-20] along [1-210], in 131.9 Å² and 315 atoms; the film is strained by +1.7% and +1.7% in the plane and −1.7% along its normal", "values": {"valence_offset_eV": -0.05, "conduction_offset_eV": 5.22, "work_of_separation_J_per_m2": 0.22, "shortest_distance_across_A": 3.49, "interface_dipole_eV": -0.54, "alignment": "between types I and II, as the two valence edges are nearly level"}, "standard_errors": {"valence_offset_eV": 0.12, "conduction_offset_eV": 0.12, "interface_dipole_eV": 0.12}, "definitions": {"valence_offset_eV": "The film's valence edge less the substrate's.", "conduction_offset_eV": "The film's conduction edge less the substrate's.", "work_of_separation_J_per_m2": "The energy to part the interface into two relaxed slabs, with the film still strained.", "shortest_distance_across_A": "The shortest distance between an atom of the substrate and one of the film.", "interface_dipole_eV": "How far joining raises the film's levels against the substrate's, from where a common vacuum level puts them.", "standard_errors": "Rough allowances for tied endings, a field in a slab, charge in r²SCAN's bands or a semimetal's gap on the k-mesh. They aren't statistical, and leave out the method's own error."}, "search": ["the learned potential PET-MAD, with D3's dispersion, relaxed 32 placings, and has a work of separation of 0.36 J/m² for this one", "Sb₂TeSe₂ ends, before relaxing and in one cell of its face, in Te, Sb at 1.8 Å", "Ba₄Ta₂O₉(0001) is made neutral by a partly filled outer plane, and ends, before relaxing and in 2 cells of its face, in Ba, O₆ at 1.8 Å, Ba₂ at 2.2 Å, Ta₂ at 2.6 Å"], "other_endings": [], "bonding": "shortest distance across 3.49 Å (Ba–Te, the film's atom first); contacts within 1.17 times their covalent radii and 0.7 Å of both atoms' shortest: Ba–Te 4.5 per nm² at 3.49–3.93 Å", "structure": {"cell_A": [[12.34, 0.0, 0.0], [-6.17, 10.687, 0.0], [0.0, 0.0, 67.2]], "symbols": "Se Sb Se Sb Te Se Sb Se Sb Te Se Sb Se Sb Te Se Sb Se Sb Te Se Sb Se Sb Te Se Sb Se Sb Te Se Sb Se Sb Te Se Sb Se Sb Te Se Sb Se Sb Te Se Sb Se Sb Te Se Sb Se Sb Te Se Sb Se Sb Te Se Sb Se Sb Te Se Sb Se Sb Te Se Sb Se Sb Te Se Sb Se Sb Te Se Sb Se Sb Te Se Sb Se Sb Te Se Sb Se Sb Te Se Sb Se Sb Te Se Sb Se Sb Te Se Sb Se Sb Te Se Sb Se Sb Te Se Sb Se Sb Te Se Sb Se Sb Te Se Sb Se Sb Te Se Sb Se Sb Te Ba O O O O O O Ba Ba Ta Ta Ba O O O Ba O O O Ta Ta Ba Ba O O O O O O Ba Ba O O O O O O Ba Ba Ta Ta Ba O O O Ba O O O Ta Ta Ba Ba O O O O O O Ba Ba O O O O O O Ba Ba Ta Ta Ba O O O Ba O O O Ta Ta Ba Ba O O O O O O Ba Ba O O O O O O Ba Ba Ta Ta Ba O O O Ba O O O Ta Ta Ba Ba O O O O O O Ba Ba O O O O O O Ba Ba Ta Ta Ba O O O Ba O O O Ta Ta Ba Ba O O O O O O Ba Ba O O O O O O Ba Ba Ta Ta Ba O O O Ba O O O Ta Ta Ba Ba O O O O O O Ba", "substrate_atoms": 135, "positions_from_the_learned_potential_A": [[0.01, 2.37, 6.98], [2.06, 3.56, 8.47], [2.06, 1.19, 10.31], [0.0, 2.37, 12.15], [0.0, 0.0, 13.92], [2.06, 1.19, 16.91], [-0.0, 2.37, 18.42], [0.0, 0.0, 20.23], [2.06, 1.19, 22.07], [0.0, 2.37, 23.84], [0.0, 0.0, 26.83], [2.06, 1.19, 28.34], [0.0, 2.37, 30.16], [-2.1, 10.62, 31.98], [2.07, 1.19, 33.78], [-2.05, 5.94, 6.98], [0.0, 7.12, 8.47], [0.01, 4.75, 10.31], [-2.06, 5.94, 12.15], [-2.06, 3.56, 13.92], [0.0, 4.75, 16.91], [-2.06, 5.94, 18.42], [-2.06, 3.56, 20.23], [0.0, 4.75, 22.07], [-2.06, 5.94, 23.84], [-2.06, 3.56, 26.83], [-0.0, 4.75, 28.34], [-2.06, 5.94, 30.16], [2.08, 3.56, 31.95], [-0.01, 4.82, 33.61], [-4.11, 9.5, 6.98], [-2.05, 10.69, 8.47], [-2.05, 8.31, 10.31], [-4.11, 9.5, 12.15], [-4.11, 7.12, 13.92], [-2.06, 8.31, 16.91], [-4.11, 9.5, 18.42], [-4.11, 7.12, 20.23], [-2.06, 8.31, 22.07], [-4.11, 9.5, 23.84], [-4.11, 7.12, 26.83], [-2.06, 8.31, 28.34], [-4.14, 9.48, 30.17], [-0.01, 7.22, 31.99], [-2.07, 8.32, 33.81], [4.12, 2.37, 6.98], [6.17, 3.56, 8.47], [6.18, 1.19, 10.31], [4.11, 2.37, 12.15], [4.11, 0.0, 13.92], [6.17, 1.19, 16.91], [4.11, 2.37, 18.42], [4.11, 0.0, 20.23], [6.17, 1.19, 22.07], [4.11, 2.37, 23.84], [4.11, 0.0, 26.83], [6.17, 1.19, 28.34], [4.12, 2.37, 30.15], [2.1, 10.62, 31.99], [6.16, 1.1, 33.64], [2.06, 5.94, 6.98], [4.12, 7.12, 8.47], [4.12, 4.75, 10.31], [2.06, 5.94, 12.15], [2.06, 3.56, 13.92], [4.11, 4.75, 16.91], [2.06, 5.94, 18.42], [2.06, 3.56, 20.23], [4.11, 4.75, 22.07], [2.06, 5.94, 23.84], [2.06, 3.56, 26.83], [4.11, 4.75, 28.34], [2.06, 5.94, 30.16], [6.16, 3.58, 31.98], [4.1, 4.73, 33.79], [0.01, 9.5, 6.98], [2.06, 10.69, 8.47], [2.06, 8.31, 10.31], [0.0, 9.5, 12.15], [0.0, 7.12, 13.92], [2.06, 8.31, 16.91], [-0.0, 9.5, 18.42], [0.0, 7.12, 20.23], [2.06, 8.31, 22.07], [0.0, 9.5, 23.84], [0.0, 7.12, 26.83], [2.06, 8.31, 28.34], [0.0, 9.54, 30.17], [4.11, 7.14, 32.08], [2.05, 8.31, 33.82], [8.23, 2.37, 6.98], [-2.05, 3.56, 8.47], [10.29, 1.19, 10.31], [8.23, 2.37, 12.15], [8.23, 0.0, 13.92], [10.28, 1.19, 16.91], [8.23, 2.37, 18.42], [8.23, 0.0, 20.23], [10.28, 1.19, 22.07], [8.23, 2.37, 23.84], [8.23, 0.0, 26.83], [10.28, 1.19, 28.34], [8.22, 2.36, 30.15], [6.16, 10.67, 32.07], [10.28, 1.21, 33.8], [6.18, 5.94, 6.98], [-4.11, 7.12, 8.47], [8.23, 4.75, 10.31], [6.17, 5.94, 12.15], [6.17, 3.56, 13.92], [8.23, 4.75, 16.91], [6.17, 5.94, 18.42], [6.17, 3.56, 20.23], [8.23, 4.75, 22.07], [6.17, 5.94, 23.84], [6.17, 3.56, 26.83], [8.23, 4.75, 28.34], [6.17, 5.94, 30.17], [10.26, 3.55, 31.95], [8.24, 4.74, 33.76], [4.12, 9.5, 6.98], [-6.17, 10.69, 8.47], [6.18, 8.31, 10.31], [4.11, 9.5, 12.15], [4.11, 7.12, 13.92], [6.17, 8.31, 16.91], [4.11, 9.5, 18.42], [4.11, 7.12, 20.23], [6.17, 8.31, 22.07], [4.11, 9.5, 23.84], [4.11, 7.12, 26.83], [6.17, 8.31, 28.34], [4.13, 9.48, 30.17], [8.2, 7.15, 32.06], [6.16, 8.31, 33.85], [3.23, 8.32, 60.22], [4.6, 9.71, 58.83], [-4.94, 8.76, 58.92], [0.67, 0.94, 58.77], [1.65, 4.28, 58.74], [-1.66, 3.64, 58.72], [-2.51, 6.47, 58.8], [0.16, 6.36, 58.29], [3.24, 1.34, 58.41], [6.31, 10.06, 57.96], [3.26, 4.76, 57.95], [3.26, 8.28, 56.36], [-4.55, 10.48, 56.49], [5.97, 8.53, 56.46], [11.36, 0.41, 56.49], [0.16, 2.94, 56.69], [-1.44, 5.26, 56.43], [2.94, 3.23, 56.47], [2.09, 5.81, 56.44], [6.33, 10.07, 54.98], [3.25, 4.73, 54.98], [0.16, 6.51, 54.53], [3.25, 1.17, 54.53], [0.61, 1.01, 54.12], [4.69, 9.65, 54.13], [-4.82, 8.86, 54.13], [-2.47, 6.36, 54.12], [1.61, 4.3, 54.13], [-1.74, 3.52, 54.13], [3.25, 8.29, 52.43], [0.16, 2.95, 52.43], [-0.29, 4.88, 50.72], [1.8, 6.93, 50.73], [-1.02, 7.72, 50.72], [-3.37, 10.22, 50.72], [11.05, 1.59, 50.73], [2.06, 2.37, 50.72], [6.33, 10.07, 50.32], [3.25, 4.73, 50.32], [0.16, 6.51, 49.88], [3.25, 1.16, 49.88], [3.25, 8.29, 48.39], [-1.31, 6.03, 48.39], [0.49, 8.03, 48.39], [1.32, 5.47, 48.39], [0.16, 2.95, 48.39], [1.77, 0.69, 48.39], [9.75, 2.68, 48.39], [10.57, 0.12, 48.39], [0.16, 6.51, 46.91], [3.25, 1.16, 46.91], [6.33, 10.07, 46.46], [3.25, 4.72, 46.46], [1.8, 6.93, 46.05], [-1.02, 7.71, 46.06], [-0.29, 4.87, 46.07], [11.05, 1.58, 46.05], [2.06, 2.37, 46.06], [-3.37, 10.22, 46.07], [3.25, 8.29, 44.36], [0.16, 2.95, 44.36], [4.69, 9.65, 42.65], [-4.82, 8.86, 42.65], [0.61, 1.01, 42.66], [1.61, 4.3, 42.65], [-1.74, 3.52, 42.65], [-2.47, 6.36, 42.66], [0.16, 6.51, 42.25], [3.25, 1.17, 42.25], [6.33, 10.06, 41.8], [3.25, 4.73, 41.78], [3.24, 8.28, 40.07], [-4.52, 10.59, 40.36], [6.02, 8.56, 40.33], [11.35, 0.45, 40.35], [0.17, 2.94, 40.39], [-1.46, 5.14, 40.3], [2.88, 3.19, 40.33], [2.09, 5.76, 40.31], [6.35, 10.08, 38.83], [3.19, 4.71, 38.81], [0.16, 6.7, 38.31], [3.25, 1.01, 38.45], [0.61, 1.09, 38.02], [4.74, 9.6, 38.04], [-4.74, 8.93, 38.08], [-2.4, 6.29, 38.01], [1.49, 4.36, 37.99], [-1.86, 3.4, 37.92], [0.11, 2.94, 36.52], [-2.94, 8.32, 60.22], [-1.57, 9.71, 58.83], [1.23, 8.76, 58.92], [6.84, 0.94, 58.77], [7.82, 4.28, 58.74], [4.51, 3.64, 58.72], [3.66, 6.47, 58.8], [6.33, 6.36, 58.29], [9.41, 1.34, 58.41], [0.14, 10.06, 57.96], [9.43, 4.76, 57.95], [-2.91, 8.28, 56.36], [1.62, 10.48, 56.49], [-0.2, 8.53, 56.46], [5.18, 0.41, 56.49], [6.33, 2.94, 56.69], [4.73, 5.26, 56.43], [9.11, 3.23, 56.47], [8.27, 5.81, 56.44], [0.16, 10.07, 54.98], [9.42, 4.73, 54.98], [6.33, 6.51, 54.53], [9.42, 1.17, 54.53], [6.78, 1.01, 54.12], [-1.48, 9.65, 54.13], [1.35, 8.86, 54.13], [3.7, 6.36, 54.12], [7.78, 4.3, 54.13], [4.43, 3.52, 54.13], [-2.92, 8.29, 52.43], [6.33, 2.95, 52.43], [5.88, 4.88, 50.72], [7.97, 6.93, 50.73], [5.15, 7.72, 50.72], [2.8, 10.22, 50.72], [4.88, 1.59, 50.73], [8.23, 2.37, 50.72], [0.16, 10.07, 50.32], [9.42, 4.73, 50.32], [6.33, 6.51, 49.88], [9.42, 1.16, 49.88], [-2.92, 8.29, 48.39], [4.86, 6.03, 48.39], [6.66, 8.03, 48.39], [7.49, 5.47, 48.39], [6.33, 2.95, 48.39], [7.94, 0.69, 48.39], [3.58, 2.68, 48.39], [4.4, 0.12, 48.39], [6.33, 6.51, 46.91], [9.42, 1.16, 46.91], [0.16, 10.07, 46.46], [9.42, 4.72, 46.46], [7.97, 6.93, 46.05], [5.15, 7.71, 46.06], [5.88, 4.87, 46.07], [4.88, 1.58, 46.05], [8.23, 2.37, 46.06], [2.8, 10.22, 46.07], [-2.92, 8.29, 44.36], [6.33, 2.95, 44.36], [-1.48, 9.65, 42.65], [1.35, 8.86, 42.65], [6.78, 1.01, 42.66], [7.78, 4.3, 42.65], [4.43, 3.52, 42.65], [3.7, 6.36, 42.66], [6.33, 6.51, 42.25], [9.42, 1.17, 42.25], [0.16, 10.07, 41.8], [9.42, 4.73, 41.78], [-2.92, 8.27, 40.07], [1.65, 10.61, 40.35], [-0.13, 8.58, 40.32], [5.18, 0.46, 40.35], [6.35, 2.94, 40.38], [4.7, 5.14, 40.3], [9.06, 3.19, 40.33], [8.28, 5.76, 40.31], [0.18, 10.12, 38.82], [9.4, 4.72, 38.81], [6.3, 6.68, 38.35], [9.42, 1.0, 38.44], [6.74, 1.14, 38.0], [-1.42, 9.61, 38.04], [1.44, 8.98, 38.07], [3.73, 6.3, 38.02], [7.68, 4.39, 38.01], [4.3, 3.41, 37.92], [6.27, 3.07, 36.51]], "relaxed_positions_A": [[0.01, 2.37, 6.98], [2.06, 3.56, 8.47], [2.06, 1.19, 10.31], [0.0, 2.37, 12.15], [0.0, 0.0, 13.92], [2.06, 1.19, 16.91], [0.0, 2.37, 18.42], [0.0, 0.0, 20.23], [2.06, 1.19, 22.07], [0.0, 2.37, 23.84], [0.0, 0.0, 26.83], [2.06, 1.19, 28.34], [-0.0, 2.37, 30.2], [-2.09, 10.64, 31.96], [2.08, 1.19, 33.78], [-2.05, 5.94, 6.98], [0.0, 7.12, 8.47], [0.01, 4.75, 10.31], [-2.06, 5.94, 12.15], [-2.06, 3.56, 13.92], [0.0, 4.75, 16.91], [-2.06, 5.94, 18.42], [-2.06, 3.56, 20.23], [0.0, 4.75, 22.07], [-2.06, 5.94, 23.84], [-2.06, 3.56, 26.83], [0.0, 4.75, 28.34], [-2.07, 5.95, 30.18], [2.07, 3.57, 31.96], [-0.01, 4.85, 33.66], [-4.11, 9.5, 6.98], [-2.05, 10.69, 8.47], [-2.05, 8.31, 10.31], [-4.11, 9.5, 12.15], [-4.11, 7.12, 13.92], [-2.06, 8.31, 16.91], [-4.11, 9.5, 18.42], [-4.11, 7.12, 20.23], [-2.06, 8.31, 22.07], [-4.11, 9.5, 23.84], [-4.11, 7.12, 26.83], [-2.06, 8.31, 28.34], [-4.15, 9.49, 30.19], [-0.01, 7.22, 31.99], [-2.07, 8.33, 33.83], [4.12, 2.37, 6.98], [6.17, 3.56, 8.47], [6.18, 1.19, 10.31], [4.11, 2.37, 12.15], [4.11, 0.0, 13.92], [6.17, 1.19, 16.91], [4.11, 2.37, 18.42], [4.11, 0.0, 20.23], [6.17, 1.19, 22.07], [4.11, 2.37, 23.84], [4.11, 0.0, 26.83], [6.17, 1.19, 28.34], [4.11, 2.38, 30.17], [2.09, 10.64, 31.97], [6.16, 1.1, 33.67], [2.06, 5.94, 6.98], [4.12, 7.12, 8.47], [4.12, 4.75, 10.31], [2.06, 5.94, 12.15], [2.06, 3.56, 13.92], [4.11, 4.75, 16.91], [2.06, 5.94, 18.42], [2.06, 3.56, 20.23], [4.11, 4.75, 22.07], [2.06, 5.94, 23.84], [2.06, 3.56, 26.83], [4.11, 4.75, 28.34], [2.06, 5.95, 30.18], [6.16, 3.58, 32.01], [4.09, 4.74, 33.82], [0.01, 9.5, 6.98], [2.06, 10.69, 8.47], [2.06, 8.31, 10.31], [0.0, 9.5, 12.15], [0.0, 7.12, 13.92], [2.06, 8.31, 16.91], [0.0, 9.5, 18.42], [0.0, 7.12, 20.23], [2.06, 8.31, 22.07], [0.0, 9.5, 23.84], [0.0, 7.12, 26.83], [2.06, 8.31, 28.34], [-0.0, 9.54, 30.17], [4.12, 7.14, 32.09], [2.05, 8.33, 33.83], [8.23, 2.37, 6.98], [-2.05, 3.56, 8.47], [10.29, 1.19, 10.31], [8.23, 2.37, 12.15], [8.23, 0.0, 13.92], [10.28, 1.19, 16.91], [8.23, 2.37, 18.42], [8.23, 0.0, 20.23], [10.28, 1.19, 22.07], [8.23, 2.37, 23.84], [8.23, 0.0, 26.83], [10.28, 1.19, 28.34], [8.22, 2.38, 30.18], [6.16, 10.68, 32.06], [10.26, 1.21, 33.79], [6.18, 5.94, 6.98], [-4.11, 7.12, 8.47], [8.23, 4.75, 10.31], [6.17, 5.94, 12.15], [6.17, 3.56, 13.92], [8.23, 4.75, 16.91], [6.17, 5.94, 18.42], [6.17, 3.56, 20.23], [8.23, 4.75, 22.07], [6.17, 5.94, 23.84], [6.17, 3.56, 26.83], [8.23, 4.75, 28.34], [6.16, 5.94, 30.18], [10.27, 3.57, 31.95], [8.25, 4.76, 33.8], [4.12, 9.5, 6.98], [-6.17, 10.69, 8.47], [6.18, 8.31, 10.31], [4.11, 9.5, 12.15], [4.11, 7.12, 13.92], [6.17, 8.31, 16.91], [4.11, 9.5, 18.42], [4.11, 7.12, 20.23], [6.17, 8.31, 22.07], [4.11, 9.5, 23.84], [4.11, 7.12, 26.83], [6.17, 8.31, 28.34], [4.13, 9.49, 30.19], [8.21, 7.15, 32.07], [6.16, 8.33, 33.87], [3.23, 8.31, 60.18], [4.6, 9.7, 58.79], [-4.94, 8.74, 58.88], [0.68, 0.93, 58.73], [1.66, 4.26, 58.7], [-1.65, 3.62, 58.68], [-2.5, 6.46, 58.76], [0.17, 6.35, 58.25], [3.24, 1.33, 58.37], [6.31, 10.05, 57.93], [3.26, 4.74, 57.91], [3.26, 8.27, 56.32], [-4.55, 10.46, 56.45], [5.98, 8.52, 56.43], [11.36, 0.4, 56.45], [0.16, 2.93, 56.65], [-1.44, 5.25, 56.4], [2.94, 3.22, 56.43], [2.1, 5.79, 56.4], [6.33, 10.06, 54.94], [3.25, 4.71, 54.94], [0.17, 6.5, 54.49], [3.25, 1.15, 54.49], [0.61, 1.0, 54.09], [4.69, 9.63, 54.1], [-4.82, 8.85, 54.09], [-2.47, 6.34, 54.09], [1.61, 4.29, 54.1], [-1.74, 3.51, 54.09], [3.25, 8.28, 52.39], [0.16, 2.93, 52.39], [-0.29, 4.86, 50.69], [1.8, 6.92, 50.69], [-1.02, 7.7, 50.69], [-3.37, 10.21, 50.69], [11.06, 1.57, 50.69], [2.07, 2.36, 50.69], [6.34, 10.06, 50.29], [3.25, 4.71, 50.29], [0.17, 6.49, 49.84], [3.25, 1.15, 49.84], [3.25, 8.28, 48.36], [-1.31, 6.02, 48.36], [0.5, 8.01, 48.35], [1.32, 5.45, 48.36], [0.17, 2.93, 48.36], [1.77, 0.67, 48.36], [9.75, 2.67, 48.35], [10.58, 0.11, 48.36], [0.17, 6.49, 46.87], [3.25, 1.15, 46.87], [6.33, 10.05, 46.43], [3.25, 4.71, 46.43], [1.8, 6.91, 46.02], [-1.02, 7.7, 46.03], [-0.29, 4.86, 46.03], [11.06, 1.57, 46.02], [2.06, 2.35, 46.03], [-3.37, 10.2, 46.03], [3.25, 8.28, 44.32], [0.17, 2.93, 44.32], [4.7, 9.63, 42.62], [-4.82, 8.85, 42.62], [0.62, 1.0, 42.62], [1.61, 4.29, 42.62], [-1.73, 3.51, 42.62], [-2.47, 6.34, 42.62], [0.17, 6.5, 42.22], [3.25, 1.15, 42.22], [6.34, 10.05, 41.78], [3.25, 4.71, 41.76], [3.24, 8.28, 40.08], [-4.52, 10.56, 40.32], [6.01, 8.55, 40.28], [11.36, 0.43, 40.31], [0.17, 2.92, 40.41], [-1.45, 5.13, 40.25], [2.88, 3.19, 40.29], [2.1, 5.76, 40.27], [6.35, 10.06, 38.8], [3.2, 4.72, 38.78], [0.16, 6.68, 38.33], [3.25, 1.01, 38.46], [0.62, 1.08, 37.99], [4.74, 9.61, 37.98], [-4.75, 8.92, 38.03], [-2.39, 6.28, 37.95], [1.48, 4.36, 37.95], [-1.89, 3.38, 37.87], [0.11, 2.92, 36.57], [-2.94, 8.31, 60.18], [-1.57, 9.7, 58.79], [1.23, 8.74, 58.88], [6.85, 0.93, 58.73], [7.83, 4.26, 58.7], [4.52, 3.62, 58.68], [3.67, 6.46, 58.76], [6.34, 6.35, 58.25], [9.42, 1.33, 58.37], [0.14, 10.05, 57.93], [9.43, 4.74, 57.91], [-2.91, 8.27, 56.32], [1.62, 10.46, 56.45], [-0.19, 8.52, 56.43], [5.19, 0.4, 56.45], [6.33, 2.93, 56.65], [4.73, 5.25, 56.4], [9.11, 3.22, 56.43], [8.27, 5.79, 56.4], [0.16, 10.06, 54.94], [9.42, 4.71, 54.94], [6.34, 6.5, 54.49], [9.42, 1.15, 54.49], [6.78, 1.0, 54.09], [-1.48, 9.63, 54.1], [1.35, 8.85, 54.09], [3.7, 6.34, 54.09], [7.78, 4.29, 54.1], [4.43, 3.51, 54.09], [-2.92, 8.28, 52.39], [6.33, 2.93, 52.39], [5.88, 4.86, 50.69], [7.97, 6.92, 50.69], [5.15, 7.7, 50.69], [2.8, 10.21, 50.69], [4.89, 1.57, 50.69], [8.24, 2.36, 50.69], [0.17, 10.06, 50.29], [9.42, 4.71, 50.29], [6.34, 6.49, 49.84], [9.42, 1.15, 49.84], [-2.92, 8.28, 48.36], [4.86, 6.02, 48.36], [6.67, 8.01, 48.35], [7.49, 5.45, 48.36], [6.34, 2.93, 48.36], [7.94, 0.67, 48.36], [3.58, 2.67, 48.35], [4.41, 0.11, 48.36], [6.34, 6.49, 46.87], [9.42, 1.15, 46.87], [0.16, 10.05, 46.43], [9.42, 4.71, 46.43], [7.97, 6.91, 46.02], [5.15, 7.7, 46.03], [5.88, 4.86, 46.03], [4.89, 1.57, 46.02], [8.23, 2.35, 46.03], [2.8, 10.2, 46.03], [-2.92, 8.28, 44.32], [6.34, 2.93, 44.32], [-1.47, 9.63, 42.62], [1.35, 8.85, 42.62], [6.79, 1.0, 42.62], [7.78, 4.29, 42.62], [4.44, 3.51, 42.62], [3.7, 6.34, 42.62], [6.34, 6.5, 42.22], [9.42, 1.15, 42.22], [0.16, 10.05, 41.78], [9.42, 4.72, 41.76], [-2.92, 8.27, 40.08], [1.65, 10.58, 40.31], [-0.14, 8.57, 40.27], [5.19, 0.44, 40.31], [6.35, 2.92, 40.41], [4.71, 5.13, 40.25], [9.06, 3.19, 40.29], [8.29, 5.77, 40.27], [0.17, 10.1, 38.79], [9.4, 4.72, 38.79], [6.3, 6.66, 38.36], [9.41, 1.0, 38.46], [6.75, 1.13, 37.98], [-1.43, 9.61, 37.98], [1.43, 8.97, 38.01], [3.73, 6.28, 37.95], [7.68, 4.4, 37.97], [4.27, 3.4, 37.86], [6.27, 3.04, 36.57]], "largest_force_eV_per_A": 0.019}, "notes_on_the_results": {"warnings": ["The slab of Sb₂TeSe₂ carries a field, by which its levels are put 0.78 eV lower at the interface than in its middle. The values are less sure for that.", "In the slab of Sb₂TeSe₂, the elements' potentials have shifted from the bulk's by amounts that differ by 0.31 eV, and their mean places its edges.", "Spin–orbit coupling may close or invert Sb₂TeSe₂'s gap, so its edges may be out by a few tenths of an eV.", "Ba₄Ta₂O₉'s bare levels, and so the dipole, are those of its partly filled plane, and may be far from a real surface's. So may the line-up, where the crystals hardly bond.", "The comparison with measurements had no search of the whole zone, and took every spin–orbit shift from r²SCAN, so it doesn't test how the edges of Sb₂TeSe₂ are found here."], "why_null": "Values of bare_ionisation_energy_eV and bare_electron_affinity_eV that aren't known to be sound are left out."}, "run_times": ["structure search with the learned potential PET-MAD and D3 (315 atoms): 981 s on 16 vCPUs (AMD EPYC).", "r²SCAN+rVV10 potentials and edges of a bulk crystal in our DFT code, 2 runs (5 to 30 atoms): 6 to 9 s each on 16 vCPUs (AMD EPYC).", "HSE06 band edges of a bulk crystal in our DFT code (5 atoms): 21 s on 16 vCPUs (Intel Xeon).", "HSE06 band edges of a bulk crystal in our DFT code (30 atoms): 21 s on 60 vCPUs (AMD EPYC).", "r²SCAN+rVV10 relaxation of a slab in our DFT code (315 atoms): 3,267 s on 60 vCPUs (Intel Xeon).", "r²SCAN+rVV10 single point of a slab in our DFT code (315 atoms): 1,367 s on 60 vCPUs (Intel Xeon).", "r²SCAN+rVV10 relaxation of a slab in our DFT code, 2 runs (135 to 180 atoms): 357 to 585 s each on 16 vCPUs (Intel Xeon).", "r²SCAN+rVV10 single point of a slab in our DFT code, 2 runs (135 to 180 atoms): 148 to 221 s each on 16 vCPUs (Intel Xeon).", "r²SCAN+rVV10 relaxation of a slab in our DFT code, with no result as it stopped with an error, 2 runs: 1,272 to 1,617 s each on 16 vCPUs (Intel Xeon).", "r²SCAN+rVV10 single point of a slab in our DFT code, with no result as it stopped with an error, 2 runs: 1,159 to 2,584 s each on 16 vCPUs (Intel Xeon).", "HSE06 band edges of Sb₂TeSe₂, at listed points and over the zone, in our DFT code (5 atoms): 22 s on 16 vCPUs (Intel Xeon).", "HSE06 band edges of Sb₂TeSe₂ over the zone, without and with spin–orbit coupling, each started from r²SCAN, in our DFT code (5 atoms): 251 s on 16 vCPUs (Intel Xeon).", "HSE06 band edges of Ba₄Ta₂O₉, at listed points and over the zone, in our DFT code (30 atoms): 40 s on 16 vCPUs (AMD EPYC)."]}